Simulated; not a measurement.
{"formula": "RaClF", "space_group": "P4/nmm", "property": "Bader charges", "method": {"name": "r²SCAN+rVV10, with Bader's analysis of the density", "program": "our DFT code", "known_error": "In our tests on over 100 crystals, our DFT code's and VASP's mean charges of an element differed by 0.01 e in the median, and by about 0.3 e at most, in perchlorates, where our DFT code's match a calculation with all the electrons."}, "notes": ["A Bader charge is not an oxidation state: in a salt it's usually smaller, and in an alloy it also counts how the atoms share the space.", "Our own script averages the atoms' charges, and gives any maximum of the density on a bond between two like atoms of a non-metal or metalloid to those atoms.", "The values leave out spin–orbit coupling.", "The remaining notes are on the crystal's structure and ground state.", "Nearly all the compounds of Ra from which the hull is built are copies of like elements' compounds, so a missing competing phase is likelier than usual.", "The gap of a halide in r²SCAN+rVV10 is typically 25 to 35% too narrow, by our tests."], "structure": {"origin_choice": 2, "cell": {"a": 4.515, "c": 7.337}, "sites": [["Ra", "2c", 0.25, 0.25, 0.2057], ["Cl", "2c", 0.25, 0.25, 0.6525], ["F", "2a", 0.75, 0.25, 0]], "relaxed_in": "r²SCAN+rVV10", "starting_structure": "a guess, made by putting other elements into another crystal's structure, with its cell estimated from like compounds, by learned potentials and a fit to DFT's volumes"}, "values": {"mean_charges_e": {"Ra": 1.7, "Cl": -0.83, "F": -0.87}, "mean_basin_volumes_Å3": {"Ra": 27.9, "Cl": 32.4, "F": 14.5}}, "ground_state": {"method": "r²SCAN+rVV10", "program": "our DFT code", "energy_above_hull_meV_per_atom": 0, "magnetic_order": "none"}, "run_times": {"this_property": ["Our DFT code, r²SCAN+rVV10 single point with Bader charges (6 atoms, 256 k-points): 27 s on 4 vCPUs (Intel Xeon)."]}}